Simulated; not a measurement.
{"formula": "YMnSiN", "space_group": "P4/nmm", "property": "plasma frequency and Fermi velocity", "method": {"name": "r²SCAN", "program": "The DFT code and BoltzTraP2 26.3.1", "known_error": "In our tests on 28 metals, its plasma frequencies missed the measured ones by 13% in the median and were mostly too high, most of all in the magnets Fe and FeSn, at 1.7 and 2.6 times the measured."}, "notes": ["BoltzTraP2 interpolated the bands from 1450 irreducible k-points. The sums over the Fermi surface are at 300 K, without spin–orbit coupling, averaged over magnetic domains. The plasma frequency is Drude's, unscreened. All electrons are taken to have one mean free path λ, which isn't calculated. Correlations that make electrons heavier are left out.", "These are the figures of the magnetic order that is given, and can change much with that order.", "The remaining notes are on the crystal's structure and ground state.", "r²SCAN can give a metal moments that are too large, or that the real one lacks, and can choose the wrong order."], "caution": "The crystal's structure or ground state is in some doubt; see the notes after the results.", "structure": {"origin_choice": 2, "cell": {"a": 3.648, "c": 8.546}, "sites": [["Y", "2c", 0.25, 0.25, 0.3508], ["Mn", "2a", 0.75, 0.25, 0], ["Si", "2c", 0.25, 0.25, 0.8266], ["N", "2c", 0.25, 0.25, 0.6202]], "relaxed_in": "r²SCAN", "starting_structure": "a guess, made by putting other elements into a known structure and scaling its cell"}, "values": {"plasma_frequency_eV": 1.75, "rms_fermi_velocity_1e5_m_per_s": 1.97, "resistivity_times_mean_free_path_1e-16_ohm_m2": 34.9, "lowest_plasma_frequency_eV": 1.41, "highest_plasma_frequency_eV": 1.9, "resistivity_times_mean_free_path_along_best_axis_1e-16_ohm_m2": 30.5, "resistivity_times_mean_free_path_along_worst_axis_1e-16_ohm_m2": 49.4}, "ground_state": {"method": "r²SCAN", "program": "dft", "energy_above_hull_meV_per_atom": 103, "magnetic_order": "antiferromagnetic"}, "notes_on_the_results": {"notes": ["The plasma frequency is 1.90 eV in the ab plane and 1.41 along c, with a root mean square of 1.75. On their own k-mesh, these sums have 0.43 states per eV and atom at the Fermi level.", "The resistivity times λ is 30.5 × 10⁻¹⁶ Ω m² in the ab plane and 49.4 along c, with a harmonic mean of 34.9.", "The remaining notes are on the crystal's structure and ground state.", "In its magnetic order, a distortion shifts atoms by up to 0.05 Å, which is averaged out in the structure that is given."]}, "run_times": {"this_property": ["r²SCAN single point with band energies, 13 runs (32 atoms, 256 k-points, spin-polarised): from 79 s (bands at 36 k-points) to 3.8 min (bands at 320 k-points) on 16 vCPUs (AMD EPYC), summing to 34 min.", "BoltzTraP2, band interpolation and Boltzmann transport, 5 runs (32 atoms, 18 bands): from 3 s (36 irreducible k-points) to 14 s (1,450 irreducible k-points) on 4 vCPUs (Intel Xeon), summing to 33 s.", "Together these used 9.1 vCPU-hours."]}}